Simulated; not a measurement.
{"property": "segregation of a dopant, solute or vacancy to a planar fault", "host": "InP", "host_structure": "zinc-blende", "fault": "coherent twin boundary on (1 1 1)", "guest": "interstitial H, at a charge of +1", "series": ["Interstitials at the coherent twin boundary on (1 1 1) in zinc-blende InP"], "definition": "A segregation energy is that of the cell with the guest at a site, less that with it at the reference, 6.6 Å from the fault's middle. A negative one means that the fault binds the guest. The twin is a rotated one, which keeps the crystal's polarity. The cell has a uniform background of opposite charge, and no free carriers. The record is for this charge alone, which needn't be the stable one. The fault is polar: in r²SCAN an electron's potential energy steps by +0.015 eV across it, as the height rises towards the cation face. So a positive guest lies 0.015 eV higher anywhere below the fault, until free carriers screen the step. Its energies are shifted to count from the crystal on the other side, with the repeated cell's own field taken out. Every method takes r²SCAN's step, so they agree more than they otherwise would. ", "method": "r²SCAN in VASP 6.6.1, with plane waves and PAW, in a fixed periodic cell of 240 sites, in which the faults lie 17 Å apart and the guest 14.6 Å from its images. The learned potential PET-MAD, which knows no charge, relaxed 25 starts, in the empty spheres and bonds near the fault and far from it. r²SCAN relaxed every atom from 15 starts, among them the potential's lowest forms, shaken and without symmetry. It took the PAW files P, In and H, and our own optimiser moved the atoms. Any Bader charges are critic2's, on VASP's grid, and any moments are within the PAW spheres. The plane waves had a cutoff of 350 eV, with Gaussian smearing of 0.01 eV, and energies are taken to zero width. The k-mesh was 2×2×1, shifted off Γ. Each final structure was run with and without spin, unless it had closed shells and a gap of over 0.4 eV, and the lower state kept. HSE06 and PBEsol repeated the main sites as single points on r²SCAN's structures, at 350 and 350 eV. The structures were scaled by 0.998 for PBEsol, which brings the pure host to that functional's own volume. HSE06 began from r²SCAN's spin, at the one k-point (¼, ¼, ¼) and with a coarser grid for the orbitals, and its energies add r²SCAN's change from those to its own mesh and grid. There is no spin–orbit coupling, and no vibration or temperature. Neighbours are listed out to 3.14 Å, or to 1.22 times the nearest one's distance if that is more. The clean fault's and the perfect crystal's values are from smaller cells, with their own meshes and cutoffs. VASP's warning BRMIX is harmless where it comes from starting a charged cell with neutral atoms' densities.", "known_errors": "No segregation energy has been checked against a measurement. Wider or longer cells moved ten guests' energies by 0.003 eV (3%) on average, and at most by 0.019. A search with about three times the starts, and harder shakes, changed one of 32 cases drawn at random by over 0.01 eV: an interstitial H, by 0.08. None of those guests had a lone pair. Any checks and tests that are quoted were made in another program, our DFT code, on like cells. On 33 cases in semiconductors, the two programs' segregation energies differed on average by 0.005 eV (2%) in r²SCAN and 0.004 (2%) in HSE06, and at most by 0.04 of 1.5 eV.", "doubts": ["Some of these results are doubtful; see the notes after them."], "segregation_energy_on_the_lowest_site_found_in_the_fault's_own_layers_eV": {"r2SCAN": -0.014, "HSE06": -0.008, "PBEsol": -0.017}, "agreement": "A method is within 0.01 of zero, so the sign is unsure. They span 0.009, or 69% of their mean size.", "lowest_site_near_the_fault": {"height_ang": 3.65, "segregation_energy_eV": {"r2SCAN": -0.033, "HSE06": -0.039, "PBEsol": -0.033}}, "sites": [{"height_ang": 0.24, "segregation_energy_eV": {"r2SCAN": -0.014, "HSE06": -0.008, "PBEsol": -0.017}, "r2SCAN": {"neighbours_ang": "1 P at 1.421, 1 In at 2.169", "bader_charge_e": -0.5, "gap_on_a_mesh_that_misses_the_band_edges_eV": 1.59}}, {"height_ang": 1.56, "segregation_energy_eV": {"r2SCAN": 0.015}, "r2SCAN": {"neighbours_ang": "1 P at 1.418, 1 In at 2.172", "bader_charge_e": -0.5, "gap_on_a_mesh_that_misses_the_band_edges_eV": 1.6}}, {"height_ang": -1.84, "segregation_energy_eV": {"r2SCAN": 0.013}, "r2SCAN": {"neighbours_ang": "1 P at 1.420, 1 In at 2.168", "bader_charge_e": -0.5, "gap_on_a_mesh_that_misses_the_band_edges_eV": 1.6}}, {"height_ang": -2.71, "segregation_energy_eV": {"r2SCAN": 0.261}, "r2SCAN": {"neighbours_ang": "1 P at 1.424, 1 In at 2.691, 1 In at 2.698, 1 In at 2.706, 1 P at 3.006, 1 P at 3.011, 1 P at 3.024", "bader_charge_e": -0.4, "gap_on_a_mesh_that_misses_the_band_edges_eV": 1.38}}, {"height_ang": -3.2, "segregation_energy_eV": {"r2SCAN": 0.028}, "r2SCAN": {"neighbours_ang": "1 P at 1.418, 1 In at 2.164", "bader_charge_e": -0.5, "gap_on_a_mesh_that_misses_the_band_edges_eV": 1.59}}, {"height_ang": 3.65, "segregation_energy_eV": {"r2SCAN": -0.033, "HSE06": -0.039, "PBEsol": -0.033}, "r2SCAN": {"neighbours_ang": "1 P at 1.419, 1 In at 2.217", "bader_charge_e": -0.5, "gap_on_a_mesh_that_misses_the_band_edges_eV": 1.61}}, {"height_ang": 5.04, "segregation_energy_eV": {"r2SCAN": 0.007}, "r2SCAN": {"neighbours_ang": "1 P at 1.419, 1 In at 2.164", "bader_charge_e": -0.5, "gap_on_a_mesh_that_misses_the_band_edges_eV": 1.6}}, {"height_ang": -5.25, "segregation_energy_eV": {"r2SCAN": 0.023}, "r2SCAN": {"neighbours_ang": "1 P at 1.417, 1 In at 2.160", "bader_charge_e": -0.5, "gap_on_a_mesh_that_misses_the_band_edges_eV": 1.59}}, {"height_ang": -6.63, "role": "the reference", "stands_at_eV": 0.015, "r2SCAN": {"neighbours_ang": "1 P at 1.419, 1 In at 2.168", "bader_charge_e": -0.5, "gap_on_a_mesh_that_misses_the_band_edges_eV": 1.6}}, {"height_ang": -7.35, "segregation_energy_eV": {"r2SCAN": 0.27}, "r2SCAN": {"neighbours_ang": "1 P at 1.424, 1 In at 2.673, 2 In at 2.697, 1 P at 3.000, 2 P at 3.027", "bader_charge_e": -0.4, "gap_on_a_mesh_that_misses_the_band_edges_eV": 1.41}}, {"height_ang": 8.49, "segregation_energy_eV": {"r2SCAN": 0.008}, "r2SCAN": {"neighbours_ang": "1 P at 1.419, 1 In at 2.169", "bader_charge_e": -0.5, "gap_on_a_mesh_that_misses_the_band_edges_eV": 1.6}}], "clean_fault_r2SCAN": {"energy_mJ_per_m2": 8.3, "expansion_along_the_normal_ang": 0.007, "volume_for_each_site_ang3": 26.29}, "perfect_crystal_r2SCAN": {"space_group": "F-43m (216)", "unstrained_cell_to_which_the_indices_refer": {"a_ang": 5.946, "b_ang": 5.946, "c_ang": 5.946, "alpha": 90.0, "beta": 90.0, "gamma": 90.0}, "bulk_modulus_at_fixed_shape_and_sites_GPa": 70, "unstrained_gap_on_its_own_denser_mesh_eV": 0.94}, "structures_r2SCAN": {"about": "The atoms are those nearest the guest, in Å from it, with z along the fault's normal.", "cell_ang": [[12.614, -7.283, 0.0], [0.0, 14.566, 0.0], [0.0, 0.0, 34.347]], "at_a_height_of_0.24_ang": ["H 0.000 0.000 0.000", "P -0.012 0.012 1.420", "In -0.016 0.018 -2.169", "In -0.014 -2.525 1.983", "In 2.184 1.282 1.981", "In -2.211 1.281 1.976", "P -0.015 -2.483 -2.448", "P 2.150 1.266 -2.447", "P -2.182 1.267 -2.448", "P 2.098 -3.634 1.046", "P 4.202 0.008 1.046", "P -2.126 -3.634 1.047", "P 2.089 3.667 1.047", "P -4.230 0.008 1.045", "P -2.118 3.667 1.046", "In 2.122 -3.634 -1.532", "In 4.215 -0.011 -1.532", "In -2.151 -3.634 -1.532", "In 2.078 3.691 -1.532", "In -4.245 -0.011 -1.533", "In -2.108 3.692 -1.533"], "at_the_reference": ["H 0.000 0.000 0.000", "P -0.027 0.012 1.419", "In -0.037 0.012 -2.167", "In 2.169 -1.256 1.985", "In -0.029 2.552 1.977", "In -2.227 -1.256 1.976", "P 2.130 1.260 -2.441", "P -0.033 -2.489 -2.442", "P -2.200 1.262 -2.443", "P 4.183 0.018 1.041", "P 2.073 -3.638 1.042", "P 2.082 3.661 1.040", "P -2.133 -3.640 1.040", "P -2.142 3.661 1.040", "P -4.245 0.018 1.040", "In 4.194 -0.021 -1.531", "In 2.110 -3.634 -1.531", "In 2.054 3.689 -1.533", "In -2.174 -3.635 -1.533", "In -2.119 3.690 -1.532", "In -4.262 -0.021 -1.532"]}, "notes_on_the_results": {"doubts": ["A relaxation ended before it had converged."]}, "run_times": ["r²SCAN relaxation of the perfect crystal, in VASP (2 atoms): 128 s on 16 vCPUs (AMD EPYC).", "r²SCAN relaxation of a fault, with single points of it and of the perfect crystal, in VASP, 2 runs (20 to 40 atoms): 197 to 671 s each on 32 vCPUs (AMD EPYC).", "a search of a guest's sites and forms on the learned potential PET-MAD (240 atoms): 194 s on 16 vCPUs (Intel Xeon).", "r²SCAN runs of the wide cell without a guest, in VASP, 2 runs (240 atoms): 792 to 3,933 s each on 32 vCPUs (AMD EPYC, Intel Xeon).", "r²SCAN relaxation and single point of a guest at one site, in VASP, 15 runs (241 atoms): 2,727 to 20,100 s each on 32 vCPUs (AMD EPYC, Intel Xeon).", "HSE06 single points on r²SCAN's structures, in VASP, 3 runs (241 atoms): 5,469 to 8,459 s each on 32 vCPUs (AMD EPYC, Intel Xeon).", "PBEsol search for the perfect crystal's volume, in VASP (2 atoms): 20 s on 16 vCPUs (AMD EPYC).", "PBEsol single points on r²SCAN's structures, in VASP, 3 runs (241 atoms): 328 to 748 s each on 32 vCPUs (AMD EPYC, Intel Xeon)."]}